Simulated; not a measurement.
{"material": "F-43m CdSe(110) on Fm-3m K₂S(110)", "family": "junctions of semiconductors and insulators", "design": {"substrate": "K2S", "film": "CdSe F-43m", "fit": 1}, "method": "One abrupt interface between two stoichiometric slabs in vacuum, at 0 K, with the film strained to the substrate. Indices are on the axes of each space group's standard setting. Each crystal was relaxed beforehand in r²SCAN+rVV10 in VASP. The learned potential PET-MAD ranked its faces and endings, and with D3 chose the arrangement, and but for magnetic metals and some other magnets set the film's thinning and inner displacements and each slab's far face, which DFT holds as they are. r²SCAN+rVV10 in our DFT code (PAW, 480 eV, dipole correction) relaxed up to 6 Å on each side of the interface, and the same atoms of each slab alone, for up to three pairs of endings. The values are those of the pair with the highest work of separation less the cost of its two cuts, which is the potential's less what the bare slabs gain in DFT. Band edges are those of the unstrained bulk crystals in HSE06, plus any spin–orbit shift from r²SCAN in VASP, lined up by the atoms' potentials in each slab's middle, and followed to the interface along any field there.", "check_against_measurements": {"summary": "The valence offsets were compared with published measurements on 103 pairs, whatever face was measured, and the conduction offsets on 40, many of them derived from measured gaps. They were 0.91 and 0.93 eV off (root mean square). Half of the valence offsets were within 0.38 eV, but 19 missed by over 1 eV, and the worst by 3.9 eV. Sorted afterwards, those with a face that is said to be made neutral by a partly filled plane, or with a warning of a field, did no better than predicting no change, and those with a gap of over 6 eV were about 1.2 eV off. The work and the dipole are unchecked. About a fifth of the library was added after this comparison: most of its magnets, ordered alloys and semimetals, every crystal of over 24 atoms, and those with Pr, Nd or a noble gas.", "properties": {"valence offset": {"bar": "missed, with a mean error in a change of 0.92 eV, against a bar of 0.35 and 1.76 for predicting no change", "least_change_taken_as_resolved": "0.95 eV"}, "conduction offset": {"bar": "missed, with a mean error in a change of 0.70 eV, against a bar of 0.35 and 1.42 for predicting no change", "least_change_taken_as_resolved": "0.95 eV"}}}, "known_limit": "Our DFT code often warns that a k-mesh, which is shifted off Γ, lacks the crystal's symmetry. For 107 bulk crystals with that warning, the HSE06 gaps were within 0.1 eV of VASP's. Its effect on the slabs is untested.", "warnings": ["Nothing tests how far the two crystals would react in time, or whether this interface could be grown. Other faces, endings or oxygen contents can give very different values."], "substrate": {"formula": "K2S", "space_group": "Fm-3m", "lattice_lengths_A": [7.365, 7.365, 7.365], "face": "(110)", "cells_in_the_ending": 1, "outer_planes_before_relaxing": "K₂S, K₂S at 2.6 Å", "on_the_relaxed_bare_face": "each element's outermost atom lies at a depth of 0.0 Å for K and 0.2 Å for S", "hse06_gap_eV": 3.36, "r2scan_rvv10_gap_without_spin_orbit_coupling_eV": 2.68, "spin_orbit_coupling_included": false, "bare_ionisation_energy_eV": 4.56, "bare_electron_affinity_eV": 1.2}, "film": {"formula": "CdSe", "space_group": "F-43m", "lattice_lengths_A": [6.111, 6.111, 6.111], "face": "(110)", "cells_in_the_ending": 1, "outer_planes_before_relaxing": "CdSe, CdSe at 2.2 Å", "on_the_relaxed_bare_face": "each element's outermost atom lies at a depth of 0.0 Å for Se and 0.8 Å for Cd", "note": "The lattice lengths are the unstrained crystal's, and the bare levels the strained film's.", "hse06_gap_eV": 1.39, "r2scan_rvv10_gap_without_spin_orbit_coupling_eV": 1.01, "spin_orbit_coupling_included": true, "bare_ionisation_energy_eV": 6.15, "bare_electron_affinity_eV": 4.76}, "fit": "3 cells of CdSe(110) on 2 of K₂S(110), with [1-1-2] along [001], in 76.7 Å² and 108 atoms; the film is strained by −1.6% and −1.6% in the plane and +1.7% along its normal", "values": {"valence_offset_eV": 0.5, "conduction_offset_eV": -1.47, "work_of_separation_J_per_m2": 0.63, "shortest_distance_across_A": 2.52, "interface_dipole_eV": 2.09, "alignment": "straddling (type I), with the lower conduction edge in CdSe and the higher valence edge in CdSe"}, "standard_errors": {}, "definitions": {"valence_offset_eV": "The film's valence edge less the substrate's.", "conduction_offset_eV": "The film's conduction edge less the substrate's.", "work_of_separation_J_per_m2": "The energy to part the interface into two relaxed slabs, with the film still strained.", "shortest_distance_across_A": "The shortest distance between an atom of the substrate and one of the film.", "interface_dipole_eV": "How far joining raises the film's levels against the substrate's, from where a common vacuum level puts them."}, "search": ["the learned potential PET-MAD, with D3's dispersion, relaxed 32 placings, and has a work of separation of 0.69 J/m² for this one", "K₂S ends, before relaxing and in one cell of its face, in K₂S, K₂S at 2.6 Å", "CdSe ends, before relaxing and in one cell of its face, in CdSe, CdSe at 2.2 Å"], "other_endings": [], "bonding": "shortest distance across 2.52 Å (Cd–S, the film's atom first); contacts within 1.17 times their covalent radii and 0.7 Å of both atoms' shortest: Cd–S 2.6 per nm² at 2.52 Å, Se–K 9.1 per nm² at 3.08–3.62 Å, Cd–K 1.3 per nm² at 3.58 Å", "structure": {"cell_A": [[0.0, 7.365, 0.0], [-10.416, 0.0, 0.0], [0.0, 0.0, 53.76]], "symbols": "K K S K K S K K S K K S K K S K K S K K S K K S K K S K K S K K S K K S K K S K K S Cd Se Cd Se Cd Se Cd Se Cd Se Cd Se Cd Se Cd Se Cd Se Cd Se Cd Se Cd Se Cd Se Cd Se Cd Se Cd Se Cd Se Cd Se Cd Se Cd Se Cd Se Cd Se Cd Se Cd Se Cd Se Cd Se Cd Se Cd Se Cd Se Cd Se Cd Se Cd Se Cd Se", "substrate_atoms": 42, "positions_from_the_learned_potential_A": [[-2.61, 1.71, 6.85], [-2.61, 5.66, 6.85], [-5.21, 7.36, 7.02], [-5.21, 5.51, 9.48], [-5.21, 1.86, 9.48], [-2.61, 3.68, 9.37], [-2.6, 1.84, 12.03], [-2.6, 5.52, 12.03], [-5.21, 0.0, 12.03], [-5.21, 5.52, 14.64], [-5.21, 1.84, 14.64], [-2.6, 3.68, 14.64], [-2.6, 1.84, 17.24], [-2.6, 5.52, 17.24], [-5.21, 0.0, 17.24], [-5.12, 5.58, 19.93], [-5.3, 1.95, 19.81], [-2.66, 3.67, 19.74], [-2.52, 1.41, 21.76], [-2.74, 5.04, 22.89], [-5.2, 0.27, 22.44], [-7.81, 1.71, 6.85], [-7.81, 5.66, 6.85], [-0.0, 7.36, 7.02], [-0.0, 5.51, 9.48], [-0.0, 1.86, 9.48], [-7.82, 3.68, 9.37], [-7.81, 1.84, 12.03], [-7.81, 5.52, 12.03], [0.0, 0.0, 12.03], [0.0, 5.52, 14.64], [0.0, 1.84, 14.64], [-7.81, 3.68, 14.64], [-7.81, 1.84, 17.24], [-7.81, 5.52, 17.24], [0.0, 0.0, 17.24], [-0.07, 5.29, 19.67], [-10.27, 1.75, 19.84], [-7.8, 3.68, 19.87], [-7.86, 1.93, 22.9], [-7.69, 5.68, 22.32], [-0.2, 6.93, 22.11], [-7.65, 4.67, 46.16], [-8.67, 6.91, 46.91], [-7.93, 0.61, 44.64], [-5.29, 0.65, 44.44], [-7.9, 4.32, 42.26], [-8.74, 6.82, 42.36], [-7.93, 0.6, 40.13], [-5.3, 0.64, 40.13], [-7.93, 4.29, 37.93], [-8.78, 6.78, 37.93], [-7.93, 0.6, 35.73], [-5.3, 0.64, 35.73], [-7.93, 4.29, 33.53], [-8.78, 6.78, 33.53], [-7.93, 0.6, 31.34], [-5.3, 0.64, 31.34], [-7.85, 4.34, 29.26], [-8.88, 6.74, 29.25], [-7.73, 0.7, 27.33], [-5.16, 0.52, 27.0], [-7.66, 4.67, 25.74], [-8.45, 7.0, 25.07], [-0.7, 7.13, 46.16], [-1.73, 2.0, 46.91], [-0.98, 3.06, 44.64], [-8.77, 3.1, 44.44], [-0.95, 6.78, 42.26], [-1.8, 1.91, 42.36], [-0.99, 3.06, 40.13], [-8.78, 3.09, 40.13], [-0.99, 6.74, 37.93], [-1.83, 1.87, 37.93], [-0.99, 3.06, 35.73], [-8.78, 3.09, 35.73], [-0.99, 6.74, 33.53], [-1.83, 1.87, 33.53], [-0.99, 3.06, 31.34], [-8.78, 3.09, 31.34], [-1.13, 6.69, 29.02], [-1.79, 1.89, 29.13], [-1.18, 3.2, 26.93], [-8.92, 3.04, 27.2], [-0.57, 7.31, 24.59], [-1.96, 2.17, 24.68], [-4.18, 2.22, 46.16], [-5.2, 4.46, 46.91], [-4.45, 5.52, 44.64], [-1.82, 5.56, 44.44], [-4.43, 1.87, 42.26], [-5.27, 4.36, 42.36], [-4.46, 5.51, 40.13], [-1.83, 5.55, 40.13], [-4.46, 1.83, 37.93], [-5.3, 4.32, 37.93], [-4.46, 5.51, 35.73], [-1.83, 5.55, 35.73], [-4.46, 1.83, 33.53], [-5.3, 4.32, 33.53], [-4.46, 5.51, 31.34], [-1.83, 5.55, 31.34], [-4.4, 1.83, 29.17], [-5.23, 4.33, 29.05], [-4.42, 5.33, 26.69], [-1.8, 5.74, 26.62], [-4.59, 1.44, 24.6], [-5.47, 4.04, 24.53]], "relaxed_positions_A": [[-2.61, 1.71, 6.85], [-2.61, 5.66, 6.85], [-5.21, 7.36, 7.02], [-5.21, 5.51, 9.48], [-5.21, 1.86, 9.48], [-2.61, 3.68, 9.37], [-2.6, 1.84, 12.03], [-2.6, 5.52, 12.03], [-5.21, 0.0, 12.03], [-5.21, 5.52, 14.64], [-5.21, 1.84, 14.64], [-2.6, 3.68, 14.64], [-2.6, 1.84, 17.24], [-2.6, 5.52, 17.24], [-5.21, 0.0, 17.24], [-5.13, 5.58, 19.91], [-5.3, 1.94, 19.8], [-2.66, 3.67, 19.77], [-2.52, 1.41, 21.77], [-2.76, 5.04, 22.87], [-5.19, 0.26, 22.46], [-7.81, 1.71, 6.85], [-7.81, 5.66, 6.85], [-0.0, 7.36, 7.02], [-0.0, 5.51, 9.48], [-0.0, 1.86, 9.48], [-7.82, 3.68, 9.37], [-7.81, 1.84, 12.03], [-7.81, 5.52, 12.03], [0.0, 0.0, 12.03], [0.0, 5.52, 14.64], [0.0, 1.84, 14.64], [-7.81, 3.68, 14.64], [-7.81, 1.84, 17.24], [-7.81, 5.52, 17.24], [0.0, 0.0, 17.24], [-0.07, 5.3, 19.66], [-10.28, 1.75, 19.83], [-7.81, 3.67, 19.89], [-7.86, 1.94, 22.87], [-7.68, 5.68, 22.32], [-0.2, 6.92, 22.12], [-7.65, 4.68, 46.18], [-8.67, 6.92, 46.93], [-7.92, 0.62, 44.66], [-5.29, 0.65, 44.46], [-7.89, 4.33, 42.28], [-8.74, 6.82, 42.38], [-7.93, 0.61, 40.15], [-5.3, 0.65, 40.15], [-7.93, 4.29, 37.95], [-8.77, 6.78, 37.95], [-7.93, 0.61, 35.75], [-5.3, 0.65, 35.75], [-7.93, 4.29, 33.55], [-8.77, 6.78, 33.55], [-7.93, 0.61, 31.36], [-5.3, 0.65, 31.36], [-7.84, 4.34, 29.27], [-8.88, 6.74, 29.27], [-7.74, 0.7, 27.33], [-5.16, 0.52, 27.03], [-7.66, 4.68, 25.76], [-8.45, 7.0, 25.08], [-0.7, 7.13, 46.18], [-1.72, 2.01, 46.93], [-0.98, 3.07, 44.66], [-8.76, 3.11, 44.46], [-0.95, 6.78, 42.28], [-1.79, 1.91, 42.38], [-0.98, 3.07, 40.15], [-8.77, 3.1, 40.15], [-0.98, 6.75, 37.95], [-1.83, 1.87, 37.95], [-0.98, 3.07, 35.75], [-8.77, 3.1, 35.75], [-0.98, 6.75, 33.55], [-1.83, 1.87, 33.55], [-0.98, 3.07, 31.36], [-8.77, 3.1, 31.36], [-1.12, 6.69, 29.03], [-1.79, 1.89, 29.16], [-1.19, 3.19, 26.95], [-8.93, 3.04, 27.22], [-0.58, 7.3, 24.59], [-1.96, 2.17, 24.7], [-4.17, 2.22, 46.18], [-5.19, 4.46, 46.93], [-4.45, 5.53, 44.66], [-1.82, 5.56, 44.46], [-4.42, 1.87, 42.28], [-5.26, 4.37, 42.38], [-4.46, 5.52, 40.15], [-1.83, 5.56, 40.15], [-4.46, 1.84, 37.95], [-5.3, 4.33, 37.95], [-4.46, 5.52, 35.75], [-1.83, 5.56, 35.75], [-4.46, 1.84, 33.55], [-5.3, 4.33, 33.55], [-4.46, 5.52, 31.36], [-1.83, 5.56, 31.36], [-4.41, 1.83, 29.18], [-5.23, 4.34, 29.07], [-4.41, 5.34, 26.7], [-1.79, 5.75, 26.64], [-4.59, 1.44, 24.6], [-5.46, 4.04, 24.57]], "largest_force_eV_per_A": 0.033}, "run_times": ["structure search with the learned potential PET-MAD and D3 (108 atoms): 184 s on 16 vCPUs (Intel Xeon).", "r²SCAN+rVV10 potentials and edges of a bulk crystal in our DFT code, 2 runs (2 to 3 atoms): 6 to 11 s each on 16 vCPUs (AMD EPYC, Intel Xeon).", "HSE06 band edges of a bulk crystal in our DFT code, 2 runs (2 to 3 atoms): 8 to 11 s each on 16 vCPUs (AMD EPYC, Intel Xeon).", "r²SCAN+rVV10 relaxation of a slab in our DFT code, 3 runs (42 to 108 atoms): 18 to 221 s each on 16 vCPUs (AMD EPYC, Intel Xeon).", "r²SCAN+rVV10 single point of a slab in our DFT code, 3 runs (42 to 108 atoms): 13 to 185 s each on 16 vCPUs (AMD EPYC, Intel Xeon)."]}